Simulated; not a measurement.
{"property": "migration barrier, by several methods", "host": "InP", "host_structure": "zinc-blende", "defect": "interstitial F", "charge": -1, "unpaired_electrons": 0, "definition": "The highest point of the lowest path that was found on which the guest can travel without end in at least one direction, counted from the defect's lowest form (a form is a relaxed local minimum), at a fixed charge and spin. As for diffusion in equilibrium, the path needn't pass through that form, though a guest that starts there has to get out of it first. The guest may take a host atom's site while that atom stays beside it (within 3.3 Å for the lowest form, unless the path has a lower one, and about 4.7 Å on the way, or 0.3 Å more in the larger cell). It leaves out the energy to form the defect, and any trapping at others. That path is r²SCAN's, for travel in all three dimensions. A rough first look in r²SCAN tried the charges +1 and −1. This one was taken as the lowest of those over part of the gap. It needn't be the stable one at a given Fermi level.", "in_every_method": "The structures are r²SCAN's, in fixed supercells on the host's r²SCAN lattice, and the other methods' values are at those. A method shares the doubts of those that it builds on. There is no zero-point, thermal or spin–orbit term, and the two functionals have no added dispersion term. The values are for supercells with no spin polarisation, and a state with opposite moments on two parts of the defect can be lower. A charged cell has a uniform background, and no correction, which would nearly cancel in a barrier.", "check_against_measurements": "The measured barriers were of guests and vacancies, mostly in silicon, all under 2.1 eV, and none of a halogen. RPA+ and CCSD(T) came no nearer than r²SCAN. The search can miss a lower form or path, which no later method would mend, and a measured barrier can include trapping or be along a harder direction.", "methods": [{"method": "r²SCAN", "program": "dft", "how": "Plane-wave PAW DFT, on the host's r²SCAN lattice, with the supercell fixed and all atoms free. Forms were relaxed from many starts and joined by climbing-image elastic bands, in r²SCAN at 420 eV, in 64 sites with 2×2×2 k-points. The search then went on from its low forms and hops in 216 sites with one mean-value k-point. In all it took 39 relaxations and 10 bands in r²SCAN. r²SCAN's barrier is from single points on the deciding structures, at 520 eV with 2×2×2 k-points. Those runs were made earlier, and aren't among the times below.", "known_error": "It missed 20 measured barriers in covalent semiconductors by 0.11 eV on average (at worst 0.75 too low).", "barrier_eV": 1.1}, {"method": "HSE06", "program": "dft", "how": "r²SCAN's value, plus the change from r²SCAN to HSE06 in self-consistent single points, in 64 sites at 520 eV with 2×2×2 k-points.", "known_error": "It missed 20 measured barriers in covalent semiconductors by 0.14 eV on average (at worst 0.76 too low).", "barrier_eV": 1.04}, {"method": "RPA+ on r²SCAN's orbitals", "program": "dft", "how": "r²SCAN's value, plus the change from r²SCAN to exact exchange with random-phase correlation and a local short-range correction, evaluated once on r²SCAN's orbitals. That is for the whole cell of 64 sites at 500 eV, without the cores' correlation, at the one k-point (½, ½, 0).", "known_error": "It missed 19 measured barriers in covalent semiconductors by 0.11 eV on average (at worst 0.78 too low). Another k-point moved its change by up to 0.24 eV in a test with a small gap, and by 0.03 or less in four others.", "barrier_eV": 1.08, "each_run_with_its_scf": ["20.4 minutes on 32 vCPUs, with 20 GiB", "18.2 minutes on 32 vCPUs, with 20 GiB"]}, {"method": "RPA+ on HSE06's orbitals", "program": "dft", "how": "HSE06's value, plus the change from HSE06 to exact exchange with random-phase correlation and a local short-range correction, evaluated once on HSE06's orbitals. That is for the whole cell of 64 sites at 500 eV, without the cores' correlation, at the one k-point (½, ½, 0).", "known_error": "It missed 20 measured barriers in covalent semiconductors by 0.11 eV on average (at worst 0.77 too low). Other k-points moved its change by up to 0.05 eV in five hops in Si and Ge.", "barrier_eV": 1.07, "each_run_with_its_scf": ["25.7 minutes on 32 vCPUs, with 27 GiB", "23.9 minutes on 32 vCPUs, with 27 GiB"]}, {"method": "CCSD(T) embedded in RPA+", "program": "dft", "how": "The value in RPA+ on HSE06's orbitals, plus the change when coupled cluster with singles, doubles and perturbative triples replaces it for a region around the defect, in the same cell and at the same k-point. It keeps about 8 to 11 virtual natural orbitals for each occupied one, with an MP2 correction for more. The rest of the crystal stays in RPA+.", "known_error": "It missed 20 measured barriers in covalent semiconductors by 0.11 eV on average (at worst 0.73 too low). A larger region or more virtual orbitals moved it by up to 0.03 eV in five simple closed-shell hops.", "why_null": "It wasn't run, since a region of whole shells, with all the nearest neighbours of the atoms that change, would have over about 48 occupied orbitals, the limit that was set for these machines' memory.", "barrier_eV": null}], "structures": {"about": "r²SCAN's places in the smaller cell, in Å, of the atoms near the change, at the minimum and then at the saddle, where like atoms are paired by nearness. The saddle needn't lie beside the minimum, so the arrows needn't show a single hop, and an atom's periodic image may be nearer to the guest than the place that is shown.", "unit_cell_ang": [[5.907, 0.0, 0.0], [0.0, 5.907, 0.0], [0.0, 0.0, 5.907]], "supercell_ang": [[0.0, 0.0, 11.814], [11.814, 0.0, 0.0], [0.0, 11.814, 0.0]], "atoms": ["F 0.00 0.00 0.00 → 1.40 1.40 1.39", "In 1.39 1.39 -1.39 → 1.48 1.47 -1.36", "In -1.39 1.39 1.39 → -1.37 1.47 1.48", "In 1.40 -1.40 1.40 → 1.48 -1.37 1.48", "In -1.40 -1.40 -1.40 → -1.48 -1.48 -1.48", "P 3.03 0.00 0.00 → 3.04 -0.09 -0.08", "P 0.00 3.03 0.00 → -0.09 3.04 -0.08", "P 0.00 0.00 3.04 → -0.08 -0.09 3.04", "P 2.95 2.95 2.95 → 2.99 2.99 2.99", "In 1.48 4.45 1.48 → 1.46 4.35 1.46", "In 4.46 1.48 1.49 → 4.35 1.46 1.46", "In 1.48 1.48 4.46 → 1.46 1.46 4.36", "P 0.00 0.00 -3.03 → 0.01 0.01 -2.93", "P 0.00 -3.03 0.00 → 0.01 -2.93 0.01", "P -3.03 0.00 0.00 → -2.93 0.01 0.01"]}, "run_times": ["r²SCAN single point, in the DFT code, 2 runs (65 atoms): 22 to 27 s each on 16 vCPUs (AMD EPYC).", "HSE06 single point, in the DFT code, 2 runs (65 atoms): 138 to 149 s each on 16 vCPUs (AMD EPYC).", "RPA+ single point on r²SCAN's orbitals, in the DFT code, 2 runs (65 atoms): 1,093 to 1,224 s each on 32 vCPUs (AMD EPYC).", "RPA+ single point on HSE06's orbitals, in the DFT code, 2 runs (65 atoms): 1,436 to 1,542 s each on 32 vCPUs (AMD EPYC)."]}